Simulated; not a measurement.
{"material": "P3₁21 Se(10-10) on R-3 CaSnF₆(01-12)", "family": "junctions of semiconductors and insulators", "design": {"substrate": "CaSnF6", "film": "Se", "fit": 1}, "method": "One abrupt interface between two stoichiometric slabs in vacuum, at 0 K, with the film strained to the substrate. Indices are on the axes of each space group's standard setting. Each crystal was relaxed beforehand in r²SCAN+rVV10 in VASP. The learned potential PET-MAD ranked its faces and endings, and with D3 chose the arrangement, and but for magnetic metals and some other magnets set the film's thinning and inner displacements and each slab's far face, which DFT holds as they are. r²SCAN+rVV10 in our DFT code (PAW, 480 eV, dipole correction) relaxed up to 6 Å on each side of the interface, and the same atoms of each slab alone, for up to three pairs of endings. The values are those of the pair with the highest work of separation less the cost of its two cuts, which is the potential's less what the bare slabs gain in DFT. Band edges are those of the unstrained bulk crystals in HSE06, plus any spin–orbit shift from r²SCAN in VASP, lined up by the atoms' potentials in each slab's middle, and followed to the interface along any field there.", "check_against_measurements": {"summary": "The valence offsets were compared with published measurements on 103 pairs, whatever face was measured, and the conduction offsets on 40, many of them derived from measured gaps. They were 0.91 and 0.93 eV off (root mean square). Half of the valence offsets were within 0.38 eV, but 19 missed by over 1 eV, and the worst by 3.9 eV. Sorted afterwards, those with a face that is said to be made neutral by a partly filled plane, or with a warning of a field, did no better than predicting no change, and those with a gap of over 6 eV were about 1.2 eV off. The work and the dipole are unchecked. About a fifth of the library was added after this comparison: most of its magnets, ordered alloys and semimetals, every crystal of over 24 atoms, and those with Pr, Nd or a noble gas.", "properties": {"valence offset": {"bar": "missed, with a mean error in a change of 0.92 eV, against a bar of 0.35 and 1.76 for predicting no change", "least_change_taken_as_resolved": "0.95 eV"}, "conduction offset": {"bar": "missed, with a mean error in a change of 0.70 eV, against a bar of 0.35 and 1.42 for predicting no change", "least_change_taken_as_resolved": "0.95 eV"}}}, "known_limit": "Our DFT code often warns that a k-mesh, which is shifted off Γ, lacks the crystal's symmetry. For 107 bulk crystals with that warning, the HSE06 gaps were within 0.1 eV of VASP's. Its effect on the slabs is untested.", "warnings": ["Nothing tests how far the two crystals would react in time, or whether this interface could be grown. Other faces, endings or oxygen contents can give very different values."], "caution": "Some of these results are doubtful; see the notes after them.", "substrate": {"formula": "CaSnF6", "space_group": "R-3", "lattice_lengths_A": [5.176, 5.176, 15.222], "face": "(01-12)", "cells_in_the_ending": 1, "outer_planes_before_relaxing": "F, F₂ at 1.2 Å, CaSn at 1.8 Å, F₂ at 2.4 Å (the cut goes through a plane of F₂, and leaves it partly filled, with F)", "on_the_relaxed_bare_face": "each element's outermost atom lies at a depth of 0.0 Å for F, 1.7 Å for Sn and 1.8 Å for Ca", "hse06_gap_eV": 7.97, "r2scan_rvv10_gap_without_spin_orbit_coupling_eV": 6.47, "spin_orbit_coupling_included": true, "bare_ionisation_energy_eV": 11.42, "bare_electron_affinity_eV": 3.45}, "film": {"formula": "Se", "space_group": "P3_121", "lattice_lengths_A": [4.312, 4.312, 5.031], "face": "(10-10)", "cells_in_the_ending": 1, "outer_planes_before_relaxing": "Se, Se at 0.9 Å, Se at 1.7 Å", "note": "The lattice lengths are the unstrained crystal's, and the bare levels the strained film's.", "hse06_gap_eV": 1.57, "r2scan_rvv10_gap_without_spin_orbit_coupling_eV": 1.09, "spin_orbit_coupling_included": true, "bare_ionisation_energy_eV": 5.47, "bare_electron_affinity_eV": 3.89}, "fit": "4 cells of Se(10-10) on 3 of CaSnF₆(01-12), with [0001] along [2-1-10], in 91.4 Å² and 192 atoms; the film is strained by +2.9% and +2.4% in the plane and −2.8% along its normal", "values": {"valence_offset_eV": 5.6, "conduction_offset_eV": -0.79, "work_of_separation_J_per_m2": 0.25, "shortest_distance_across_A": 2.74, "interface_dipole_eV": -0.35, "alignment": "straddling (type I), with the lower conduction edge in Se and the higher valence edge in Se"}, "standard_errors": {}, "definitions": {"valence_offset_eV": "The film's valence edge less the substrate's.", "conduction_offset_eV": "The film's conduction edge less the substrate's.", "work_of_separation_J_per_m2": "The energy to part the interface into two relaxed slabs, with the film still strained.", "shortest_distance_across_A": "The shortest distance between an atom of the substrate and one of the film.", "interface_dipole_eV": "How far joining raises the film's levels against the substrate's, from where a common vacuum level puts them."}, "search": ["the learned potential PET-MAD, with D3's dispersion, relaxed 32 placings, and has a work of separation of 0.28 J/m² for this one", "CaSnF₆ ends, before relaxing and in one cell of its face, in F, F₂ at 1.2 Å, CaSn at 1.8 Å, F₂ at 2.4 Å (the cut goes through a plane of F₂, and leaves it partly filled, with F)", "Se ends, before relaxing and in one cell of its face, in Se, Se at 0.9 Å, Se at 1.7 Å", "Se is chiral, and the search may have laid it in either hand"], "other_endings": [], "bonding": "shortest distance across 2.74 Å (Se–F, the film's atom first); contacts within 1.17 times their covalent radii and 0.7 Å of both atoms' shortest: Se–Ca 2.2 per nm² at 3.33–3.45 Å", "structure": {"cell_A": [[5.176, 0.0, 0.0], [0.0, 17.666, 0.0], [0.0, 0.0, 53.76]], "symbols": "F F F Ca Sn F F F F F F Ca Sn F F F F F F Ca Sn F F F F F F Ca Sn F F F F F F Ca Sn F F F F F F Ca Sn F F F F F F Ca Sn F F F F F F Ca Sn F F F F F F Ca Sn F F F F F F Ca Sn F F F F F F Ca Sn F F F F F F Ca Sn F F F F F F Ca Sn F F F F F F Ca Sn F F F F F F Ca Sn F F F Se Se Se Se Se Se Se Se Se Se Se Se Se Se Se Se Se Se Se Se Se Se Se Se Se Se Se Se Se Se Se Se Se Se Se Se Se Se Se Se Se Se Se Se Se Se Se Se Se Se Se Se Se Se Se Se Se Se Se Se Se Se Se Se Se Se Se Se Se Se Se Se", "substrate_atoms": 120, "positions_from_the_learned_potential_A": [[3.51, 17.63, 6.6], [1.76, 3.86, 7.72], [1.03, 0.7, 7.78], [0.06, 2.58, 8.4], [2.65, 5.56, 8.29], [4.18, 4.45, 8.91], [3.44, 1.38, 8.94], [1.89, 5.27, 10.1], [0.81, 2.3, 10.46], [4.38, 0.3, 11.64], [3.59, 3.02, 11.65], [2.59, 4.95, 12.23], [0.0, 2.01, 12.23], [1.6, 1.0, 12.82], [0.8, 3.71, 12.83], [4.38, 1.7, 14.02], [3.38, 4.59, 14.31], [1.79, 2.58, 15.5], [0.99, 5.29, 15.5], [0.0, 1.34, 16.09], [2.59, 4.28, 16.09], [4.18, 3.27, 16.68], [3.39, 0.1, 16.69], [1.79, 3.98, 17.88], [0.79, 0.97, 18.17], [4.38, 4.85, 19.36], [3.58, 1.68, 19.37], [2.59, 3.61, 19.96], [0.0, 0.67, 19.96], [1.56, 5.52, 20.6], [0.8, 2.35, 20.6], [4.32, 0.39, 21.73], [3.23, 3.09, 22.1], [1.6, 1.22, 23.6], [0.97, 4.01, 23.35], [4.91, 17.58, 23.75], [2.53, 2.96, 23.93], [4.1, 1.85, 24.46], [3.5, 4.66, 24.34], [1.93, 3.02, 25.77], [3.51, 5.85, 6.6], [1.76, 9.75, 7.72], [1.03, 6.58, 7.78], [0.06, 8.47, 8.4], [2.65, 11.45, 8.29], [4.18, 10.34, 8.91], [3.44, 7.27, 8.94], [1.89, 11.16, 10.1], [0.81, 8.19, 10.46], [4.38, 6.19, 11.64], [3.59, 8.91, 11.65], [2.59, 10.84, 12.23], [0.0, 7.9, 12.23], [1.6, 6.89, 12.82], [0.8, 9.6, 12.83], [4.38, 7.59, 14.02], [3.38, 10.48, 14.31], [1.79, 8.46, 15.5], [0.99, 11.18, 15.5], [0.0, 7.23, 16.09], [2.59, 10.17, 16.09], [4.18, 9.16, 16.68], [3.39, 5.99, 16.69], [1.79, 9.87, 17.88], [0.79, 6.86, 18.17], [4.38, 10.74, 19.36], [3.58, 7.57, 19.37], [2.59, 9.5, 19.96], [0.0, 6.56, 19.96], [1.59, 11.43, 20.54], [0.82, 8.23, 20.6], [4.36, 6.25, 21.74], [3.37, 9.17, 22.06], [1.86, 7.18, 23.33], [1.07, 9.96, 23.35], [0.03, 5.98, 23.75], [2.67, 8.92, 23.89], [4.3, 7.91, 24.37], [3.53, 10.65, 24.4], [1.93, 8.64, 25.66], [3.51, 11.74, 6.6], [1.76, 15.64, 7.72], [1.03, 12.47, 7.78], [0.06, 14.35, 8.4], [2.65, 17.33, 8.29], [4.18, 16.23, 8.91], [3.44, 13.16, 8.94], [1.89, 17.05, 10.1], [0.81, 14.08, 10.46], [4.38, 12.08, 11.64], [3.59, 14.8, 11.65], [2.59, 16.73, 12.23], [0.0, 13.78, 12.23], [1.6, 12.78, 12.82], [0.8, 15.49, 12.83], [4.38, 13.48, 14.02], [3.38, 16.36, 14.31], [1.79, 14.35, 15.5], [0.99, 17.07, 15.5], [0.0, 13.12, 16.09], [2.59, 16.06, 16.09], [4.18, 15.05, 16.68], [3.39, 11.88, 16.69], [1.79, 15.75, 17.88], [0.79, 12.75, 18.17], [4.38, 16.63, 19.36], [3.58, 13.46, 19.37], [2.59, 15.39, 19.96], [0.0, 12.45, 19.96], [1.55, 17.3, 20.62], [0.77, 14.19, 20.52], [4.43, 12.19, 21.78], [3.3, 15.32, 22.18], [1.84, 13.07, 22.8], [0.88, 15.72, 23.5], [0.16, 11.92, 23.8], [2.49, 14.62, 23.84], [4.13, 13.69, 24.38], [3.25, 16.26, 24.71], [1.54, 13.67, 25.28], [1.65, 0.58, 47.16], [3.39, 16.86, 46.4], [5.09, 0.63, 45.51], [1.63, 16.08, 43.44], [3.35, 1.4, 42.62], [5.09, 16.08, 41.79], [1.64, 0.63, 39.83], [3.35, 16.85, 38.99], [5.09, 0.63, 38.16], [1.64, 16.09, 36.2], [3.35, 1.4, 35.36], [5.09, 16.08, 34.54], [1.64, 0.63, 32.57], [3.35, 16.82, 31.78], [5.07, 0.6, 30.93], [1.62, 15.95, 28.93], [3.19, 1.21, 28.26], [5.07, 16.07, 27.31], [1.65, 4.99, 47.16], [3.39, 3.61, 46.4], [5.09, 5.05, 45.51], [1.63, 2.83, 43.44], [3.35, 5.81, 42.62], [5.09, 2.84, 41.79], [1.64, 5.05, 39.83], [3.35, 3.6, 38.99], [5.09, 5.04, 38.16], [1.64, 2.84, 36.2], [3.35, 5.81, 35.36], [5.09, 2.84, 34.54], [1.64, 5.05, 32.57], [3.36, 3.62, 31.72], [5.08, 5.07, 30.92], [1.48, 2.76, 29.0], [3.36, 5.61, 27.9], [4.95, 2.47, 27.37], [1.65, 9.41, 47.16], [3.39, 8.03, 46.4], [5.09, 9.47, 45.51], [1.63, 7.25, 43.44], [3.35, 10.23, 42.62], [5.09, 7.25, 41.79], [1.64, 9.47, 39.83], [3.35, 8.02, 38.99], [5.09, 9.46, 38.16], [1.64, 7.26, 36.2], [3.35, 10.23, 35.36], [5.09, 7.25, 34.54], [1.64, 9.47, 32.57], [3.36, 8.04, 31.71], [5.1, 9.45, 30.9], [1.68, 7.08, 28.75], [3.45, 10.27, 27.89], [5.1, 7.02, 27.14], [1.65, 13.83, 47.16], [3.39, 12.44, 46.4], [5.09, 13.88, 45.51], [1.63, 11.66, 43.44], [3.35, 14.65, 42.62], [5.09, 11.67, 41.79], [1.64, 13.88, 39.83], [3.35, 12.44, 38.99], [5.09, 13.88, 38.16], [1.64, 11.67, 36.2], [3.35, 14.65, 35.36], [5.09, 11.67, 34.54], [1.64, 13.88, 32.57], [3.36, 12.42, 31.76], [5.09, 13.83, 30.92], [1.75, 11.65, 28.81], [3.34, 14.6, 27.96], [5.16, 11.75, 27.19]], "relaxed_positions_A": [[3.51, 17.63, 6.6], [1.76, 3.86, 7.72], [1.03, 0.7, 7.78], [0.06, 2.58, 8.4], [2.65, 5.56, 8.29], [4.18, 4.45, 8.91], [3.44, 1.38, 8.94], [1.89, 5.27, 10.1], [0.81, 2.3, 10.46], [4.38, 0.3, 11.64], [3.59, 3.02, 11.65], [2.59, 4.95, 12.23], [0.0, 2.01, 12.23], [1.6, 1.0, 12.82], [0.8, 3.71, 12.83], [4.38, 1.7, 14.02], [3.38, 4.59, 14.31], [1.79, 2.58, 15.5], [0.99, 5.29, 15.5], [0.0, 1.34, 16.09], [2.59, 4.28, 16.09], [4.18, 3.27, 16.68], [3.39, 0.1, 16.69], [1.79, 3.98, 17.88], [0.79, 0.97, 18.17], [4.38, 4.85, 19.36], [3.58, 1.68, 19.37], [2.59, 3.61, 19.96], [0.0, 0.67, 19.96], [1.6, 5.55, 20.52], [0.79, 2.37, 20.56], [4.38, 0.36, 21.74], [3.23, 3.04, 22.04], [1.57, 1.27, 23.58], [1.0, 4.07, 23.19], [4.92, 17.61, 23.83], [2.52, 3.01, 23.87], [4.06, 1.89, 24.42], [3.52, 4.7, 24.21], [1.86, 3.19, 25.67], [3.51, 5.85, 6.6], [1.76, 9.75, 7.72], [1.03, 6.58, 7.78], [0.06, 8.47, 8.4], [2.65, 11.45, 8.29], [4.18, 10.34, 8.91], [3.44, 7.27, 8.94], [1.89, 11.16, 10.1], [0.81, 8.19, 10.46], [4.38, 6.19, 11.64], [3.59, 8.91, 11.65], [2.59, 10.84, 12.23], [0.0, 7.9, 12.23], [1.6, 6.89, 12.82], [0.8, 9.6, 12.83], [4.38, 7.59, 14.02], [3.38, 10.48, 14.31], [1.79, 8.46, 15.5], [0.99, 11.18, 15.5], [0.0, 7.23, 16.09], [2.59, 10.17, 16.09], [4.18, 9.16, 16.68], [3.39, 5.99, 16.69], [1.79, 9.87, 17.88], [0.79, 6.86, 18.17], [4.38, 10.74, 19.36], [3.58, 7.57, 19.37], [2.59, 9.5, 19.96], [0.0, 6.56, 19.96], [1.61, 11.44, 20.48], [0.81, 8.25, 20.55], [4.43, 6.25, 21.76], [3.39, 9.19, 22.02], [1.86, 7.23, 23.27], [1.1, 10.01, 23.28], [0.09, 6.01, 23.81], [2.68, 8.96, 23.85], [4.31, 7.95, 24.31], [3.55, 10.68, 24.35], [1.91, 8.67, 25.59], [3.51, 11.74, 6.6], [1.76, 15.64, 7.72], [1.03, 12.47, 7.78], [0.06, 14.35, 8.4], [2.65, 17.33, 8.29], [4.18, 16.23, 8.91], [3.44, 13.16, 8.94], [1.89, 17.05, 10.1], [0.81, 14.08, 10.46], [4.38, 12.08, 11.64], [3.59, 14.8, 11.65], [2.59, 16.73, 12.23], [0.0, 13.78, 12.23], [1.6, 12.78, 12.82], [0.8, 15.49, 12.83], [4.38, 13.48, 14.02], [3.38, 16.36, 14.31], [1.79, 14.35, 15.5], [0.99, 17.07, 15.5], [0.0, 13.12, 16.09], [2.59, 16.06, 16.09], [4.18, 15.05, 16.68], [3.39, 11.88, 16.69], [1.79, 15.75, 17.88], [0.79, 12.75, 18.17], [4.38, 16.63, 19.36], [3.58, 13.46, 19.37], [2.59, 15.39, 19.96], [0.0, 12.45, 19.96], [1.58, 17.33, 20.56], [0.75, 14.2, 20.47], [4.47, 12.18, 21.78], [3.28, 15.31, 22.13], [1.81, 13.11, 22.73], [0.87, 15.75, 23.45], [0.2, 11.95, 23.86], [2.47, 14.63, 23.8], [4.1, 13.7, 24.32], [3.22, 16.28, 24.65], [1.51, 13.64, 25.2], [1.65, 0.49, 47.0], [3.39, 16.77, 46.24], [5.09, 0.54, 45.35], [1.63, 15.99, 43.28], [3.35, 1.31, 42.46], [5.09, 15.99, 41.63], [1.64, 0.54, 39.67], [3.35, 16.76, 38.83], [5.09, 0.54, 38.0], [1.64, 16.0, 36.04], [3.35, 1.31, 35.2], [5.09, 15.99, 34.37], [1.64, 0.54, 32.41], [3.34, 16.73, 31.62], [5.05, 0.54, 30.78], [1.59, 15.99, 28.88], [3.18, 1.22, 28.19], [5.05, 16.11, 27.24], [1.65, 4.9, 47.0], [3.39, 3.52, 46.24], [5.09, 4.96, 45.35], [1.63, 2.74, 43.28], [3.35, 5.72, 42.46], [5.09, 2.75, 41.63], [1.64, 4.96, 39.67], [3.35, 3.51, 38.83], [5.09, 4.95, 38.0], [1.64, 2.75, 36.04], [3.35, 5.72, 35.2], [5.09, 2.75, 34.37], [1.64, 4.96, 32.41], [3.35, 3.52, 31.58], [5.06, 5.0, 30.77], [1.47, 2.74, 28.94], [3.31, 5.62, 27.89], [4.93, 2.51, 27.28], [1.65, 9.32, 47.0], [3.39, 7.94, 46.24], [5.09, 9.38, 45.35], [1.63, 7.16, 43.28], [3.35, 10.14, 42.46], [5.09, 7.16, 41.63], [1.64, 9.38, 39.67], [3.35, 7.93, 38.83], [5.09, 9.37, 38.0], [1.64, 7.17, 36.04], [3.35, 10.14, 35.2], [5.09, 7.16, 34.37], [1.64, 9.38, 32.41], [3.36, 7.93, 31.56], [5.08, 9.38, 30.75], [1.62, 7.08, 28.72], [3.4, 10.3, 27.87], [5.04, 7.05, 27.1], [1.65, 13.74, 47.0], [3.39, 12.35, 46.24], [5.09, 13.79, 45.35], [1.63, 11.57, 43.28], [3.35, 14.56, 42.46], [5.09, 11.58, 41.63], [1.64, 13.79, 39.67], [3.35, 12.35, 38.83], [5.09, 13.79, 38.0], [1.64, 11.58, 36.04], [3.35, 14.56, 35.2], [5.09, 11.58, 34.37], [1.64, 13.79, 32.41], [3.35, 12.32, 31.6], [5.07, 13.78, 30.76], [1.7, 11.68, 28.8], [3.32, 14.63, 27.92], [5.1, 11.79, 27.17]], "largest_force_eV_per_A": 0.061}, "notes_on_the_results": {"warnings": ["CaSnF₆'s bare levels, and so the dipole, are those of its partly filled plane, and may be far from a real surface's. So may the line-up, where the crystals hardly bond."]}, "run_times": ["structure search with the learned potential PET-MAD and D3 (192 atoms): 429 s on 16 vCPUs (AMD EPYC).", "r²SCAN+rVV10 potentials and edges of a bulk crystal in our DFT code, 2 runs (3 to 8 atoms): 6 to 14 s each on 16 vCPUs (AMD EPYC, Intel Xeon).", "HSE06 band edges of a bulk crystal in our DFT code, 2 runs (3 to 8 atoms): 7 to 12 s each on 16 vCPUs (AMD EPYC).", "r²SCAN+rVV10 relaxation of a slab in our DFT code, 3 runs (72 to 192 atoms): 113 to 1,203 s each on 16 vCPUs (AMD EPYC, Intel Xeon).", "r²SCAN+rVV10 single point of a slab in our DFT code, 3 runs (72 to 192 atoms): 63 to 616 s each on 16 vCPUs (Intel Xeon)."]}